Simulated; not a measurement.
{"material": "Fm-3m Rh(111) on Pnma ScAlO₃(100)", "family": "metals on semiconductors and insulators", "design": {"substrate": "ScAlO3", "film": "Rh", "fit": 1}, "method": "One abrupt interface between two stoichiometric slabs in vacuum, at 0 K, with the film strained to the substrate. Indices are on the axes of each space group's standard setting. Each crystal was relaxed beforehand in r²SCAN+rVV10 in VASP. The learned potential PET-MAD ranked its faces and endings, and with D3 chose the arrangement, and but for magnetic metals and some other magnets set the film's thinning and inner displacements and each slab's far face, which DFT holds as they are. r²SCAN+rVV10 in our DFT code (PAW, 480 eV, dipole correction) relaxed up to 6 Å on each side of the interface, and the same atoms of each slab alone, for up to three pairs of endings. The values are those of the pair with the highest work of separation less the cost of its two cuts, which is the potential's less what the bare slabs gain in DFT. Band edges are those of the unstrained bulk crystals in HSE06, plus any spin–orbit shift from r²SCAN in VASP, lined up by the atoms' potentials in each slab's middle, and followed to the interface along any field there.", "check_against_measurements": {"summary": "The barriers were compared with published measurements on 249 pairs, whatever face was measured and with a pair's two barriers related by its measured gap, and were 0.45 eV off for electrons and 0.53 for holes (root mean square), with the largest misses on wide gaps. Their differences between two substrates under one metal beat predicting none, though for electrons only narrowly without the gaps of over 5 eV, but those between two metals on one substrate didn't: they were 0.44 eV off against 0.38, though 70% of those measured at 0.2 eV or more had the right sign. The works were compared with those of 62 pairs, mostly from liquid drops on ceramics or glass and then raised by 28% (the median by which the solid metals' calculated surface energies exceed their liquids' measured surface tensions), and were 0.76 J/m² too high on average, most of all on nitrides, SiC and diamond, and their differences were worse than predicting none (1.04 against 0.54 J/m²). The dipole is unchecked. Where two metals' barriers were calculated to differ by 0.65 eV or more, the measured difference was typically a third of that, so a ranking of metals is the calculation's, and may not hold in real contacts. The 25 electron barriers that were calculated at 0.6 eV or less, with 1.5 eV or more for holes, were 0.5 eV too low on average. About a fifth of the library was added after this comparison: most of its magnets, ordered alloys and semimetals, every crystal of over 24 atoms, and those with Pr, Nd or a noble gas. Eleven electron barriers with those metals, seven of them Cr's, were then 0.77 eV off, or 0.43 without Cr on BN, which was 2.2 eV too low. Three more were stopped unfinished.", "properties": {"electron barrier": {"bar": "missed, with an error in a change of substrate of 0.63 eV, against a bar of 0.40 and 1.31 for predicting no change", "least_change_taken_as_resolved": "0.65 eV"}, "hole barrier": {"bar": "missed, with an error in a change of substrate of 0.80 eV, against a bar of 0.40 and 1.71 for predicting no change", "least_change_taken_as_resolved": "0.8 eV"}}, "failed": {"a barrier's change between two metals on one substrate": "an error of 0.44 eV, against a bar of 0.40 and 0.38 for predicting no change", "work of separation": "an error in a change of 1.04 J/m², against a bar of 0.45 and 0.54 for predicting no change"}}, "known_limit": "Against measurements of liquid metals on crystals with a gap, this method's works of separation did worse than predicting no change. They are those of ideal, clean faces, and can be many times the measured ones, above all on diamond, SiC and nitrides.", "warnings": ["Nothing tests how far the two crystals would react in time, or whether this interface could be grown. Other faces, endings or oxygen contents can give very different values."], "substrate": {"formula": "ScAlO3", "space_group": "Pnma", "lattice_lengths_A": [5.224, 7.183, 4.926], "face": "(100)", "cells_in_the_ending": 1, "outer_planes_before_relaxing": "O₂, ScO at 0.7 Å, Al₂O at 1.1 Å, Sc at 1.4 Å", "on_the_relaxed_bare_face": "each element's outermost atom lies at a depth of 0.0 Å for O, 0.6 Å for Sc and 0.9 Å for Al", "hse06_gap_eV": 6.54, "r2scan_rvv10_gap_without_spin_orbit_coupling_eV": 5.15, "spin_orbit_coupling_included": false, "bare_ionisation_energy_eV": 7.93, "bare_electron_affinity_eV": 1.39}, "film": {"formula": "Rh", "space_group": "Fm-3m", "lattice_lengths_A": [3.795, 3.795, 3.795], "face": "(111)", "cells_in_the_ending": 1, "outer_planes_before_relaxing": "Rh, Rh at 2.2 Å", "note": "The lattice lengths are the unstrained crystal's, and the bare levels the strained film's.", "bare_work_function_eV": 5.19}, "fit": "11 cells of Rh(111) on 2 of ScAlO₃(100), with [2-31] along [010], in 70.8 Å² and 206 atoms; the film is strained by +4.3% and −1.1% in the plane and −0.7% along its normal", "values": {"electron_barrier_eV": 2.87, "hole_barrier_eV": 3.66, "work_of_separation_J_per_m2": 1.67, "shortest_distance_across_A": 2.08, "interface_dipole_eV": 0.93}, "standard_errors": {}, "definitions": {"electron_barrier_eV": "The substrate's conduction edge less the Fermi level.", "hole_barrier_eV": "The Fermi level less the substrate's valence edge.", "work_of_separation_J_per_m2": "The energy to part the interface into two relaxed slabs, with the film still strained.", "shortest_distance_across_A": "The shortest distance between an atom of the substrate and one of the film.", "interface_dipole_eV": "How far joining raises the film's levels against the substrate's, from where a common vacuum level puts them."}, "search": ["the learned potential PET-MAD, with D3's dispersion, relaxed 32 placings, and has a work of separation of 1.86 J/m² for this one", "ScAlO₃ ends, before relaxing and in one cell of its face, in O₂, ScO at 0.7 Å, Al₂O at 1.1 Å, Sc at 1.4 Å"], "other_endings": [], "bonding": "shortest distance across 2.08 Å (Rh–O, the film's atom first); contacts within 1.17 times their covalent radii and 0.7 Å of both atoms' shortest: Rh–O 7.1 per nm² at 2.08–2.39 Å, Rh–Sc 4.2 per nm² at 2.60–3.11 Å, Rh–Al 2.8 per nm² at 3.01 Å", "structure": {"cell_A": [[0.0, 7.183, 0.0], [-9.851, 0.0, 0.0], [0.0, 0.0, 43.2]], "symbols": "O O Sc O Al Al O Sc O O O O Sc O Al Al O Sc O O O O Sc O Al Al O Sc O O O O Sc O Al Al O Sc O O O O Sc O Al Al O Sc O O O O Sc O Al Al O Sc O O O O Sc O Al Al O Sc O O O O Sc O Al Al O Sc O O O O Sc O Al Al O Sc O O O O Sc O Al Al O Sc O O O O Sc O Al Al O Sc O O O O Sc O Al Al O Sc O O O O Sc O Al Al O Sc O O O O Sc O Al Al O Sc O O Rh Rh Rh Rh Rh Rh Rh Rh Rh Rh Rh Rh Rh Rh Rh Rh Rh Rh Rh Rh Rh Rh Rh Rh Rh Rh Rh Rh Rh Rh Rh Rh Rh Rh Rh Rh Rh Rh Rh Rh Rh Rh Rh Rh Rh Rh Rh Rh Rh Rh Rh Rh Rh Rh Rh Rh Rh Rh Rh Rh Rh Rh Rh Rh Rh Rh", "substrate_atoms": 140, "positions_from_the_learned_potential_A": [[-1.66, 3.43, 6.59], [-1.66, 0.16, 6.59], [-2.31, 5.39, 7.19], [-4.39, 1.8, 7.12], [-5.03, 0.12, 7.54], [-5.03, 3.47, 7.54], [-0.35, 5.39, 7.51], [-2.44, 1.8, 7.59], [-3.45, 4.02, 8.42], [-3.45, 6.75, 8.43], [-0.92, 3.17, 9.11], [-0.92, 0.42, 9.11], [-4.77, 5.39, 9.67], [-3.07, 1.8, 9.77], [-2.48, 0.03, 10.03], [-2.48, 3.56, 10.03], [-1.88, 5.39, 10.2], [-0.1, 1.8, 10.44], [-3.97, 4.04, 11.07], [-3.97, 6.74, 11.07], [-1.52, 3.16, 11.64], [-1.52, 0.43, 11.64], [-2.57, 5.39, 12.29], [-4.34, 1.8, 12.43], [-4.93, 0.0, 12.65], [-4.93, 3.59, 12.65], [-0.59, 5.39, 12.88], [-2.36, 1.8, 13.02], [-3.4, 4.03, 13.67], [-3.4, 6.75, 13.67], [-0.94, 3.16, 14.25], [-0.94, 0.43, 14.25], [-4.82, 5.39, 14.9], [-3.05, 1.8, 15.04], [-2.46, 0.0, 15.27], [-2.46, 3.59, 15.27], [-1.88, 5.39, 15.49], [-0.1, 1.8, 15.63], [-3.98, 4.03, 16.28], [-3.98, 6.75, 16.28], [-1.52, 3.16, 16.86], [-1.52, 0.43, 16.86], [-2.57, 5.39, 17.51], [-4.34, 1.8, 17.65], [-4.93, 0.0, 17.88], [-4.93, 3.59, 17.88], [-0.59, 5.39, 18.1], [-2.36, 1.8, 18.24], [-3.4, 4.03, 18.9], [-3.4, 6.75, 18.9], [-0.94, 3.15, 19.49], [-0.95, 0.44, 19.48], [-4.81, 5.39, 20.08], [-3.05, 1.8, 20.31], [-2.47, 7.17, 20.49], [-2.46, 3.6, 20.5], [-1.87, 5.39, 20.73], [-0.12, 1.78, 20.85], [-3.99, 4.05, 21.47], [-4.01, 6.76, 21.46], [-1.5, 3.13, 22.13], [-1.52, 0.39, 22.14], [-2.51, 5.44, 22.79], [-4.49, 1.84, 22.94], [-4.91, 7.14, 23.02], [-4.87, 3.7, 23.04], [-0.57, 5.34, 23.34], [-2.53, 1.79, 23.46], [-3.29, 3.94, 23.96], [-3.35, 7.01, 23.92], [-6.59, 3.43, 6.59], [-6.59, 0.16, 6.59], [-7.24, 5.39, 7.19], [-9.31, 1.8, 7.12], [-0.1, 0.12, 7.54], [-0.1, 3.47, 7.54], [-5.28, 5.39, 7.51], [-7.37, 1.8, 7.59], [-8.37, 4.02, 8.42], [-8.37, 6.75, 8.43], [-5.85, 3.17, 9.11], [-5.85, 0.42, 9.11], [-9.7, 5.39, 9.67], [-8.0, 1.8, 9.77], [-7.4, 0.03, 10.03], [-7.4, 3.56, 10.03], [-6.81, 5.39, 10.2], [-5.03, 1.8, 10.44], [-8.89, 4.04, 11.07], [-8.89, 6.74, 11.07], [-6.45, 3.16, 11.64], [-6.45, 0.43, 11.64], [-7.49, 5.39, 12.29], [-9.27, 1.8, 12.43], [0.0, 0.0, 12.65], [0.0, 3.59, 12.65], [-5.51, 5.39, 12.88], [-7.28, 1.8, 13.02], [-8.33, 4.03, 13.67], [-8.33, 6.75, 13.67], [-5.87, 3.16, 14.25], [-5.87, 0.43, 14.25], [-9.75, 5.39, 14.9], [-7.97, 1.8, 15.04], [-7.39, 0.0, 15.27], [-7.39, 3.59, 15.27], [-6.8, 5.39, 15.49], [-5.03, 1.8, 15.63], [-8.91, 4.03, 16.28], [-8.91, 6.75, 16.28], [-6.45, 3.16, 16.86], [-6.45, 0.43, 16.86], [-7.49, 5.39, 17.51], [-9.27, 1.8, 17.65], [0.0, 0.0, 17.88], [0.0, 3.59, 17.88], [-5.51, 5.39, 18.1], [-7.28, 1.8, 18.24], [-8.33, 4.03, 18.9], [-8.33, 6.75, 18.9], [-5.87, 3.16, 19.48], [-5.87, 0.44, 19.48], [-9.75, 5.37, 20.09], [-7.96, 1.8, 20.31], [-7.38, 7.17, 20.48], [-7.38, 3.6, 20.48], [-6.78, 5.39, 20.74], [-5.05, 1.81, 20.85], [-8.92, 4.01, 21.46], [-8.92, 6.74, 21.44], [-6.42, 3.2, 22.12], [-6.44, 0.43, 22.12], [-7.44, 5.34, 22.76], [-9.41, 1.75, 22.96], [-9.81, 7.06, 23.01], [-9.81, 3.63, 23.03], [-5.51, 5.41, 23.45], [-7.42, 1.79, 23.44], [-8.19, 3.78, 23.9], [-8.25, 6.82, 23.92], [-7.89, 2.07, 36.61], [-9.06, 3.14, 34.5], [-9.35, 1.6, 32.35], [-7.83, 2.03, 30.16], [-9.03, 3.1, 28.02], [-9.34, 1.57, 25.93], [-6.1, 4.03, 36.61], [-7.27, 5.1, 34.5], [-7.55, 3.56, 32.35], [-6.04, 3.97, 30.16], [-7.21, 5.08, 27.98], [-7.55, 3.54, 25.84], [-7.0, 6.64, 36.61], [-8.17, 0.53, 34.5], [-8.45, 6.17, 32.35], [-6.94, 6.59, 30.17], [-8.1, 0.49, 28.04], [-8.41, 6.22, 25.88], [-3.41, 3.38, 36.61], [-4.59, 4.45, 34.5], [-4.87, 2.91, 32.35], [-3.37, 3.33, 30.17], [-4.56, 4.39, 28.01], [-4.88, 2.85, 25.87], [-4.31, 5.99, 36.61], [-5.48, 7.06, 34.5], [-5.76, 5.52, 32.35], [-4.26, 5.93, 30.16], [-5.39, 6.99, 28.0], [-5.71, 5.48, 25.81], [-5.21, 1.42, 36.61], [-6.38, 2.49, 34.5], [-6.66, 0.95, 32.35], [-5.15, 1.36, 30.17], [-6.34, 2.47, 27.95], [-6.58, 0.92, 25.88], [-0.73, 2.73, 36.61], [-1.9, 3.79, 34.5], [-2.18, 2.26, 32.35], [-0.67, 2.67, 30.18], [-1.84, 3.77, 28.07], [-2.04, 2.18, 25.99], [-1.62, 5.34, 36.61], [-2.79, 6.41, 34.5], [-3.08, 4.87, 32.35], [-1.57, 5.29, 30.19], [-2.74, 6.29, 28.01], [-3.0, 4.72, 25.9], [-2.52, 0.77, 36.61], [-3.69, 1.84, 34.5], [-3.97, 0.3, 32.35], [-2.47, 0.73, 30.19], [-3.64, 1.76, 28.02], [-3.87, 0.21, 25.89], [-8.79, 4.69, 36.61], [-0.11, 5.75, 34.5], [-0.39, 4.21, 32.35], [-8.72, 4.63, 30.16], [-0.02, 5.72, 28.02], [-0.36, 4.16, 25.92], [-9.68, 0.11, 36.61], [-1.0, 1.18, 34.5], [-1.29, 6.83, 32.35], [-9.62, 0.06, 30.18], [-0.96, 1.09, 28.07], [-1.21, 6.78, 25.9]], "relaxed_positions_A": [[-1.66, 3.43, 6.59], [-1.66, 0.16, 6.59], [-2.31, 5.39, 7.19], [-4.39, 1.8, 7.12], [-5.03, 0.12, 7.54], [-5.03, 3.47, 7.54], [-0.35, 5.39, 7.51], [-2.44, 1.8, 7.59], [-3.45, 4.02, 8.42], [-3.45, 6.75, 8.43], [-0.92, 3.17, 9.11], [-0.92, 0.42, 9.11], [-4.77, 5.39, 9.67], [-3.07, 1.8, 9.77], [-2.48, 0.03, 10.03], [-2.48, 3.56, 10.03], [-1.88, 5.39, 10.2], [-0.1, 1.8, 10.44], [-3.97, 4.04, 11.07], [-3.97, 6.74, 11.07], [-1.52, 3.16, 11.64], [-1.52, 0.43, 11.64], [-2.57, 5.39, 12.29], [-4.34, 1.8, 12.43], [-4.93, 0.0, 12.65], [-4.93, 3.59, 12.65], [-0.59, 5.39, 12.88], [-2.36, 1.8, 13.02], [-3.4, 4.03, 13.67], [-3.4, 6.75, 13.67], [-0.94, 3.16, 14.25], [-0.94, 0.43, 14.25], [-4.82, 5.39, 14.9], [-3.05, 1.8, 15.04], [-2.46, 0.0, 15.27], [-2.46, 3.59, 15.27], [-1.88, 5.39, 15.49], [-0.1, 1.8, 15.63], [-3.98, 4.03, 16.28], [-3.98, 6.75, 16.28], [-1.52, 3.16, 16.86], [-1.52, 0.43, 16.86], [-2.57, 5.39, 17.51], [-4.34, 1.8, 17.65], [-4.93, 0.0, 17.88], [-4.93, 3.59, 17.88], [-0.59, 5.39, 18.1], [-2.36, 1.8, 18.24], [-3.4, 4.03, 18.9], [-3.4, 6.75, 18.9], [-0.95, 3.15, 19.48], [-0.96, 0.44, 19.47], [-4.82, 5.39, 20.09], [-3.05, 1.8, 20.29], [-2.47, 7.18, 20.5], [-2.46, 3.6, 20.51], [-1.87, 5.39, 20.73], [-0.12, 1.78, 20.87], [-4.0, 4.05, 21.46], [-4.02, 6.77, 21.46], [-1.5, 3.13, 22.11], [-1.52, 0.4, 22.14], [-2.51, 5.44, 22.8], [-4.49, 1.85, 22.93], [-4.91, 7.14, 23.03], [-4.87, 3.71, 23.03], [-0.57, 5.35, 23.34], [-2.53, 1.8, 23.48], [-3.3, 3.94, 23.94], [-3.35, 7.01, 23.92], [-6.59, 3.43, 6.59], [-6.59, 0.16, 6.59], [-7.24, 5.39, 7.19], [-9.31, 1.8, 7.12], [-0.1, 0.12, 7.54], [-0.1, 3.47, 7.54], [-5.28, 5.39, 7.51], [-7.37, 1.8, 7.59], [-8.37, 4.02, 8.42], [-8.37, 6.75, 8.43], [-5.85, 3.17, 9.11], [-5.85, 0.42, 9.11], [-9.7, 5.39, 9.67], [-8.0, 1.8, 9.77], [-7.4, 0.03, 10.03], [-7.4, 3.56, 10.03], [-6.81, 5.39, 10.2], [-5.03, 1.8, 10.44], [-8.89, 4.04, 11.07], [-8.89, 6.74, 11.07], [-6.45, 3.16, 11.64], [-6.45, 0.43, 11.64], [-7.49, 5.39, 12.29], [-9.27, 1.8, 12.43], [0.0, 0.0, 12.65], [0.0, 3.59, 12.65], [-5.51, 5.39, 12.88], [-7.28, 1.8, 13.02], [-8.33, 4.03, 13.67], [-8.33, 6.75, 13.67], [-5.87, 3.16, 14.25], [-5.87, 0.43, 14.25], [-9.75, 5.39, 14.9], [-7.97, 1.8, 15.04], [-7.39, 0.0, 15.27], [-7.39, 3.59, 15.27], [-6.8, 5.39, 15.49], [-5.03, 1.8, 15.63], [-8.91, 4.03, 16.28], [-8.91, 6.75, 16.28], [-6.45, 3.16, 16.86], [-6.45, 0.43, 16.86], [-7.49, 5.39, 17.51], [-9.27, 1.8, 17.65], [0.0, 0.0, 17.88], [0.0, 3.59, 17.88], [-5.51, 5.39, 18.1], [-7.28, 1.8, 18.24], [-8.33, 4.03, 18.9], [-8.33, 6.75, 18.9], [-5.88, 3.15, 19.47], [-5.87, 0.45, 19.47], [-9.76, 5.38, 20.1], [-7.97, 1.8, 20.29], [-7.38, 7.17, 20.5], [-7.38, 3.6, 20.5], [-6.78, 5.39, 20.74], [-5.05, 1.81, 20.87], [-8.92, 4.01, 21.46], [-8.94, 6.75, 21.43], [-6.43, 3.19, 22.12], [-6.44, 0.44, 22.11], [-7.44, 5.34, 22.78], [-9.41, 1.75, 22.96], [-9.81, 7.06, 23.02], [-9.81, 3.63, 23.03], [-5.52, 5.42, 23.46], [-7.43, 1.77, 23.48], [-8.2, 3.77, 23.91], [-8.25, 6.82, 23.91], [-7.85, 2.06, 36.64], [-9.02, 3.13, 34.53], [-9.3, 1.59, 32.38], [-7.78, 2.02, 30.2], [-8.98, 3.08, 28.06], [-9.27, 1.54, 25.97], [-6.05, 4.02, 36.64], [-7.23, 5.09, 34.53], [-7.51, 3.55, 32.38], [-6.0, 3.96, 30.2], [-7.18, 5.06, 28.01], [-7.52, 3.53, 25.86], [-6.95, 6.63, 36.64], [-8.12, 0.52, 34.53], [-8.4, 6.16, 32.38], [-6.89, 6.58, 30.21], [-8.06, 0.47, 28.07], [-8.35, 6.2, 25.91], [-3.37, 3.37, 36.64], [-4.54, 4.44, 34.53], [-4.82, 2.9, 32.38], [-3.32, 3.31, 30.21], [-4.5, 4.38, 28.04], [-4.83, 2.85, 25.92], [-4.26, 5.98, 36.64], [-5.43, 7.05, 34.53], [-5.72, 5.51, 32.38], [-4.21, 5.92, 30.2], [-5.35, 6.97, 28.02], [-5.66, 5.46, 25.85], [-5.16, 1.41, 36.64], [-6.33, 2.48, 34.53], [-6.61, 0.94, 32.38], [-5.1, 1.35, 30.2], [-6.31, 2.47, 28.01], [-6.51, 0.91, 25.94], [-0.68, 2.72, 36.64], [-1.85, 3.78, 34.53], [-2.13, 2.24, 32.38], [-0.62, 2.65, 30.21], [-1.8, 3.74, 28.1], [-1.99, 2.16, 26.0], [-1.58, 5.33, 36.64], [-2.75, 6.4, 34.53], [-3.03, 4.86, 32.38], [-1.52, 5.28, 30.22], [-2.7, 6.29, 28.04], [-2.95, 4.7, 25.92], [-2.47, 0.76, 36.64], [-3.64, 1.82, 34.53], [-3.92, 0.29, 32.38], [-2.43, 0.71, 30.21], [-3.61, 1.75, 28.05], [-3.82, 0.2, 25.91], [-8.74, 4.67, 36.64], [-0.06, 5.74, 34.53], [-0.34, 4.2, 32.38], [-8.68, 4.62, 30.2], [0.02, 5.7, 28.06], [-0.31, 4.15, 25.97], [-9.64, 0.1, 36.64], [-0.96, 1.17, 34.53], [-1.24, 6.82, 32.38], [-9.57, 0.04, 30.23], [-0.9, 1.07, 28.11], [-1.16, 6.76, 25.96]], "largest_force_eV_per_A": 0.042}, "run_times": ["structure search with the learned potential PET-MAD and D3 (206 atoms): 379 s on 16 vCPUs (Intel Xeon).", "r²SCAN+rVV10 potentials and edges of a bulk crystal in our DFT code (20 atoms): 5 s on 16 vCPUs (AMD EPYC).", "HSE06 band edges of a bulk crystal in our DFT code (20 atoms): 11 s on 16 vCPUs (AMD EPYC).", "r²SCAN+rVV10 relaxation of a slab in our DFT code, 3 runs (66 to 206 atoms): 54 to 784 s each on 16 vCPUs (AMD EPYC, Intel Xeon).", "r²SCAN+rVV10 single point of a slab in our DFT code (206 atoms): 500 s on 60 vCPUs (Intel Xeon).", "r²SCAN+rVV10 single point of a slab in our DFT code, 2 runs (66 to 140 atoms): 119 to 143 s each on 16 vCPUs (AMD EPYC, Intel Xeon)."]}